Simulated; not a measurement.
{"series": "Adsorption of Zr(NMe2)4 on bare oxides", "what_changes": "the oxide", "about": "These values are gathered from the members' own records, and the series may have further members that aren't given here. A pair of members is compared in the methods that have both. The methods disagree on it if two put it in opposite orders, each by more than any stated margin, and it's otherwise too close to tell if one is within that margin. Signs are counted likewise. A percentage is null where the mean size is within the margin. Agreement between methods doesn't show that they're right.", "quantities": [{"quantity": "adsorption energy, in eV", "methods_and_checks": ["Plane-wave PAW DFT, with one adsorbate in a periodic slab's cell. A learned potential proposed the poses, r²SCAN+rVV10 relaxed the best, and the other functionals took its lowest structure, which they relaxed again on metals and left as it was elsewhere, so another form may be lower in them. Each value is for the lowest structure found in which the adsorbate stays whole, counted from the clean slab and the free adsorbate, and is negative for binding. A member that reacted in every start, or in effect in its lowest structure, is missing. Reactions weren't searched for and no barrier was calculated, so a member with no remark on a lower product may be only metastable too. Members can also differ in their cell, as each one's coverage shows, and unlike surfaces in their slab's thickness and in how fully they're ended."], "members": [{"member": "bare MgO(100)", "note": "0.7 per nm²; Zr bonded to the surface's O at 2.27 Å; its class is unchecked against measurements", "r²SCAN+rVV10": -1.94, "rev-vdW-DF2": -1.46, "RPBE-D3": -2.12, "HSE06-D3": -2.4, "ωB97M-V": -2.06}, {"member": "bare α-Al₂O₃(0001)", "note": "0.7 per nm²; Zr bonded to the surface's O at 2.37 Å; its class is unchecked against measurements", "r²SCAN+rVV10": -6.4, "rev-vdW-DF2": -5.75, "RPBE-D3": -5.7, "HSE06-D3": -6.64, "ωB97M-V": -6.64}, {"member": "bare α-quartz SiO₂(0001), closed by siloxane bridges", "note": "0.7 per nm²; no bond to the surface; its class is unchecked against measurements", "r²SCAN+rVV10": -0.63, "rev-vdW-DF2": -0.55, "RPBE-D3": -0.67, "HSE06-D3": -0.8, "ωB97M-V": -0.72}, {"member": "bare anatase TiO₂(101)", "note": "0.5 per nm²; Zr bonded to the surface's O at 2.10 Å, with 2 Zr–N bonds much stretched; its class is unchecked against measurements; its own record has a doubt", "r²SCAN+rVV10": -3.77, "rev-vdW-DF2": -3.05, "RPBE-D3": -2.94, "HSE06-D3": -3.93, "ωB97M-V": -3.95}, {"member": "bare Cu₂O(111)", "note": "0.8 per nm²; Zr bonded to the surface's O at 2.10 Å; counted from another form of the clean slab, 0.11 eV below its first in r²SCAN+rVV10; its class is unchecked against measurements", "r²SCAN+rVV10": -4.1, "rev-vdW-DF2": -3.47, "RPBE-D3": -4.12, "HSE06-D3": -4.36, "ωB97M-V": -4.38}, {"member": "bare wurtzite ZnO(10-10)", "note": "0.5 per nm²; Zr bonded to the surface's O at 2.18 Å; its class is unchecked against measurements", "r²SCAN+rVV10": -4.18, "rev-vdW-DF2": -3.49, "RPBE-D3": -3.85, "HSE06-D3": -3.99, "ωB97M-V": -4.32}, {"member": "bare β-Ga₂O₃(010)", "note": "0.7 per nm²; Zr bonded to the surface's O at 2.06 Å, with 1 Zr–N bond much stretched, with 1 Ga–O bond of the slab opened; counted from a metastable form of the clean slab; its class is unchecked against measurements; its own record has a doubt", "r²SCAN+rVV10": -5.76, "rev-vdW-DF2": -4.88, "RPBE-D3": -4.55, "HSE06-D3": -5.68, "ωB97M-V": -5.99}, {"member": "bare bixbyite Y₂O₃(111)", "note": "0.5 per nm²; Zr bonded to the surface's O at 2.05 Å; its class is unchecked against measurements", "r²SCAN+rVV10": -3.33, "rev-vdW-DF2": -2.81, "RPBE-D3": -2.85, "HSE06-D3": -3.62, "ωB97M-V": -3.55}, {"member": "bare monoclinic ZrO₂(-111)", "note": "0.8 per nm²; Zr bonded to the surface's O at 2.19 Å; the search also met a lower product of a reaction, at -3.98 eV in r²SCAN+rVV10; its class is unchecked against measurements", "r²SCAN+rVV10": -3.7, "rev-vdW-DF2": -3.07, "RPBE-D3": -2.98, "HSE06-D3": -3.96, "ωB97M-V": -4.07}, {"member": "bare bixbyite In₂O₃(111)", "note": "0.6 per nm²; Zr bonded to the surface's O at 2.22 Å; its class is unchecked against measurements", "r²SCAN+rVV10": -3.46, "rev-vdW-DF2": -2.75, "RPBE-D3": -2.62, "HSE06-D3": -3.49, "ωB97M-V": -3.58}, {"member": "bare rutile SnO₂(110)", "note": "0.8 per nm²; Zr bonded to the surface's O at 2.12 Å; on a denser k-mesh than usual; this state may have a partly filled band, so its energy may depend more than usual on the coverage; its class is unchecked against measurements; its own record has a doubt", "r²SCAN+rVV10": -4.38, "rev-vdW-DF2": -3.86, "RPBE-D3": -3.38}, {"member": "bare hexagonal La₂O₃(0001)", "note": "0.8 per nm²; Zr bonded to the surface's O at 2.13 Å; its class is unchecked against measurements", "r²SCAN+rVV10": -2.7, "rev-vdW-DF2": -2.2, "RPBE-D3": -2.13, "HSE06-D3": -3.15, "ωB97M-V": -2.84}, {"member": "bare monoclinic HfO₂(-111)", "note": "0.8 per nm²; Zr bonded to the surface's O at 2.18 Å; its class is unchecked against measurements", "r²SCAN+rVV10": -3.87, "rev-vdW-DF2": -3.16, "RPBE-D3": -3.02, "HSE06-D3": -4.03, "ωB97M-V": -4.21}], "agreement": {"margin": 0.05, "all methods": {"on_each_member's_sign": {"agree": 13, "disagree": 0}, "on_each_pair's_order": {"agree": 69, "disagree": 5, "too_close_to_tell": 4}}, "rev-vdW-DF2 against r²SCAN+rVV10": {"on_each_member's_sign": {"agree": 13, "disagree": 0}, "on_each_pair's_order": {"agree": 75, "disagree": 1, "too_close_to_tell": 2}, "mean_difference": 0.594, "mean_absolute_difference_as_percent_of_the_mean_size": 16.0, "mean_absolute_difference_in_changes_between_members_as_percent_of_their_mean_size": 12.1}, "RPBE-D3 against r²SCAN+rVV10": {"on_each_member's_sign": {"agree": 13, "disagree": 0}, "on_each_pair's_order": {"agree": 71, "disagree": 4, "too_close_to_tell": 3}, "mean_difference": 0.561, "mean_absolute_difference_as_percent_of_the_mean_size": 16.1, "mean_absolute_difference_in_changes_between_members_as_percent_of_their_mean_size": 30.1}, "HSE06-D3 against r²SCAN+rVV10": {"on_each_member's_sign": {"agree": 12, "disagree": 0}, "on_each_pair's_order": {"agree": 61, "disagree": 2, "too_close_to_tell": 3}, "mean_difference": -0.184, "mean_absolute_difference_as_percent_of_the_mean_size": 6.3, "mean_absolute_difference_in_changes_between_members_as_percent_of_their_mean_size": 12.9}, "ωB97M-V against r²SCAN+rVV10": {"on_each_member's_sign": {"agree": 12, "disagree": 0}, "on_each_pair's_order": {"agree": 63, "disagree": 2, "too_close_to_tell": 1}, "mean_difference": -0.206, "mean_absolute_difference_as_percent_of_the_mean_size": 5.6, "mean_absolute_difference_in_changes_between_members_as_percent_of_their_mean_size": 6.2}}}]}